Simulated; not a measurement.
{"formula": "Ba4SrB3N6", "space_group": "Im-3m", "property": "plasma frequency and Fermi velocity", "method": {"name": "r²SCAN", "program": "The DFT code and BoltzTraP2 26.3.1", "known_error": "In our tests on 28 metals, its plasma frequencies missed the measured ones by 13% in the median and were mostly too high, most of all in the magnets Fe and FeSn, at 1.7 and 2.6 times the measured."}, "notes": ["BoltzTraP2 interpolated the bands from 84 irreducible k-points. The sums over the Fermi surface are at 300 K, without spin–orbit coupling. The plasma frequency is Drude's, unscreened. All electrons are taken to have one mean free path λ, which isn't calculated. Correlations that make electrons heavier are left out."], "values": {"plasma_frequency_eV": 1.77, "rms_fermi_velocity_1e5_m_per_s": 1.68, "resistivity_times_mean_free_path_1e-16_ohm_m2": 32.5}, "structure": {"cell": {"a": 8.004}, "sites": [["Ba", "8c", 0.25, 0.25, 0.25], ["Sr", "2a", 0, 0, 0], ["B", "6b", 0, 0.5, 0.5], ["N", "12e", 0.3307, 0, 0]], "relaxed_in": "r²SCAN", "starting_structure": "a guess, made by putting other elements into another crystal's structure, and relaxing or resizing it with learned potentials"}, "ground_state": {"method": "r²SCAN", "program": "dft", "energy_above_hull_meV_per_atom": 47, "magnetic_order": "none"}, "notes_on_the_results": {"notes": ["On their own k-mesh, these sums have 0.77 states per eV and atom at the Fermi level.", "The remaining notes are on the crystal's structure and ground state.", "The ground state's Fermi level lies about 0.3 eV above a gap of about 2.8 eV, with 1 electron between them for every 14 atoms."]}, "run_times": {"this_property": ["r²SCAN single point with band energies, 2 runs (14 atoms, 6×6×6 k-mesh): 11 s (bands at 20 k-points) and 16 s (bands at 47 k-points) on 4 vCPUs (AMD EPYC).", "r²SCAN single point with band energies, 3 runs (14 atoms, 6×6×6 k-mesh): from 8 s (bands at 84 k-points) to 14 s (bands at 320 k-points) on 16 vCPUs (AMD EPYC), summing to 36 s.", "BoltzTraP2, band interpolation and Boltzmann transport, 3 runs (14 atoms, 4 bands): from 2 s (20 irreducible k-points) to 3 s (84 irreducible k-points) on 4 vCPUs, summing to 8 s.", "Together these used 12 vCPU-minutes."]}}